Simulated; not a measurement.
{"film": "amorphous In–Ga–Zn oxide (In:Ga:Zn = 1:1:4)", "defect": "an oxygen vacancy", "series": "Oxygen vacancies in amorphous In–Ga–Zn oxide (In:Ga:Zn = 1:1:4), from site to site", "method": "Plane-wave PAW DFT in our DFT code, at the one k-point (¼, ¼, ¼) and at the film's own fixed lattice. r²SCAN found the structures, with the middle of a smooth cutoff at 330 eV in the searches and then at 540 eV. HSE06, DD-PBE0 and HISS are single points at those structures, at 510 eV. DD-PBE0 has 1/ε∞ = 0.272 of exact exchange, by the film's calculated ε∞, and HISS is a double range-separated hybrid. An even number of electrons was relaxed without spin, and then tested for a lower magnetic state in r²SCAN, but in the hybrids only at saddles with a narrow gap. \"HSE06, relaxed\" is no single point, but has each structure converged again in HSE06. At each charge DFT relaxed starting structures about the site, and for a full shell that stayed there a learned potential proposed more. The lowest form at the site was taken, which needn't be the lowest in the cell. Where hops were searched, it then settled, step by step, into any lower minimum that it reaches with its electrons kept, either over less than 0.2 eV or, if that minimum is no hop away, by a way no higher than its lowest hop. Values are for the settled form unless they say otherwise. A vacancy lies at that O site of the perfect film which is left over when all O are matched to those by the least movement, so it can move while trapped electrons stay on some of the same metals. An ionised one often settles at another site, and its main level then includes that move. Annealing, which wasn't done, would let an ionised one find lower sites and the glass close up further about it, and so raise its levels. A hop moves an O or H by over 1.5 Å to another site, or changes what an H is bonded to. It keeps any trapped electrons at every minimum and saddle on its way, and in r²SCAN has a barrier back of at least 0.15 eV. Its barrier is r²SCAN's highest saddle over the start, with no zero-point energy or correction for images. Where it has several, those within 0.1 eV of that one were tested too, and some lower ones, as where its prefactor is large. Its rate adds the waiting time over any of them that lengthens the wait by a quarter or more in some method. An untested one may still be the slowest. A rate is along that one way, and counts no time in any minimum but the start. A hop's end may fall further. A single hop may be undone, so these aren't the activation energies of diffusion. Climbing-image nudged elastic bands (NEBs) ran towards the likeliest neighbouring minima. A saddle was sought at each hump, and any that converged was relaxed down both sides, until saddles, or NEBs with no hump, joined the two ends, or a few rounds had run. The lowest hops found are given, with each sort of end in turn. Rates are from harmonic transition-state theory with quantum modes and no thermal expansion, times Skodje and Truhlar's tunnelling factor for a parabolic barrier. A prefactor is one saddle's rate divided by exp(−barrier/kT), so it includes the zero-point energy, which the barrier leaves out. Every method's rate has r²SCAN's prefactor, in which any other mode within 15 cm⁻¹ of zero counts as 15. The modes are the whole cell's, at the lower cutoff. Structures and charges are r²SCAN's. In, Ga and Zn count as bonded to O within 2.65, 2.35 and 2.5 Å, and to H within 2.45, 2.2 and 2.25. A bond to O is broken or made if it passes that by 0.15 Å on both sides. Coordinates are in Å from the O, the vacant site, the H or the middle of two H.", "film's_making": "The film is modelled by 6 cubic, periodic and stoichiometric cells of 156 atoms, with no surface and no hydrogen of their own. A learned potential cooled each from a melt, at 10 K/ps from 1,900 to 700 K, at no pressure. 2 more of this film's cells were dropped for beginning to crystallise. r²SCAN relaxed the cells to zero pressure, though a cube keeps a shear stress of about 1 GPa, and aged them: it put a vacancy (neutral, and +2) or a proton at each O, or a hydride beside each metal atom, relaxed, undid that and relaxed again, and kept any form that was over 0.04 eV lower with no O–O or metal–metal bond. A wider search can still find lower ones. A sputtered or ALD film isn't made so, and its structure may differ.", "known_errors": "At 34 sites r²SCAN's search was repeated with twice the effort and another seed. Of their 50 lowest barriers, 37 stayed within 0.05 eV. The rest moved by a median of 24%, and three several-fold, mostly as the defect began in another form. At the full cutoff and with opposite finite differences, 12 hops' r²SCAN prefactors moved by 0.08 of a decade (root mean square; 20%), but the harmonic approximation itself wasn't tested. Converged again in cells eight times as large, in r²SCAN at the lower cutoff, 61 barriers moved by 0.10 eV (root mean square; 12% of their mean), and most where the defect rearranges the film widely. Nine more had saddles whose filled level lay over r²SCAN's conduction edge or within 0.3 eV of it, and at least four of those ionised. Even with their electrons kept at the defect, the nine fell by 25% on average (17% in HSE06 at those structures), and two by over 75%. At the same structures, 31 r²SCAN barriers differed in VASP by 0.05 eV (root mean square; 6%). Against the RPA at the same structures, 36 barriers of defects with H were on average 12% lower in r²SCAN, and 7 to 8% in HSE06 and DD-PBE0, while HISS's scattered by 12%. For 24 of bare vacancies, the root mean square difference was 5% in HSE06 and DD-PBE0, 10% in r²SCAN and 14% in HISS. ", "lab_check": "We found no measured barrier or rate that is known to be this defect's, so these values are unchecked. Models of films' anneals and transistors' drift that were built on like calculations have missed their tests against measurements.", "cell": {"atoms": "In12 Ga12 Zn48 O84", "side_Å": 12.51, "film's_density_g/cm³": 5.7}, "site": "cell 6, site 108 (InZn2), an O that was chosen at random, apart from its cell's others", "charges": [{"charge": "+2", "start": {"vacant_O_site_in_the_perfect_film": {"its_metals_(and_how_many_O_each_has)": "Zn at 1.92 Å (4 O), Zn at 1.92 Å (4 O), In at 2.07 Å (4 O)", "Bader_charge_e": -1.28, "electron's_potential_energy_over_the_mean_at_O_eV": 0.07}}, "search": "11 relaxations at neighbouring places, 28 NEBs and 23 saddles", "hops": [{"hop": "the vacancy moves", "saddles_on_the_way": 4, "at_the_highest": "a rearrangement on the way", "film's_change": {"furthest_move": "O by 2.20 Å", "move_over_0.5_Å": "4 O and 4 Zn", "bonds_broken": "3 In–O, 1 Ga–O and 7 Zn–O", "bonds_made": "1 In–O and 5 Zn–O"}, "saddle": {"its_unstable_mode_moves_most": "O", "moving_O's_metals": "Zn at 1.95 Å (4 O), Zn at 1.96 Å (4 O), In at 2.26 Å (5 O), Zn at 2.37 Å (4 O)", "atoms_within_3.5_Å_of_the_moving_O_xyz": "O 0.00 0.00 0.00; Zn 0.41 1.87 0.37; Zn -0.39 -1.54 -1.14; In -0.57 -0.63 2.09; Zn 2.28 -0.30 -0.61; Zn -2.52 0.43 -0.26; O 1.53 -2.03 -0.98; O 1.54 1.07 1.99; O -2.41 -0.73 1.24; O -1.28 2.62 -0.25; O 1.08 -1.94 2.24; O -0.96 -1.30 -2.97", "imaginary_wavenumber_cm⁻¹": 99}, "end": {"metals_about_the_emptied_site": "InGaZn2"}, "end_over_the_start_eV": {"r²SCAN": 0.09, "HSE06": -0.13, "DD-PBE0": -0.17, "HISS": -0.51, "HSE06, relaxed": -0.15}, "barrier_eV": {"r²SCAN": 0.4, "HSE06": 0.37, "DD-PBE0": 0.36, "HISS": 0.31, "HSE06, relaxed": 0.37}, "barrier's_range_across_methods": {"eV": 0.08, "percent_of_their_mean": 23}, "zero-point_change_eV": -0.01, "other_saddles_that_slow_it": [{"over_r²SCAN's_highest_eV": {"r²SCAN": -0.14, "HSE06": -0.19, "DD-PBE0": -0.2, "HISS": -0.31}, "imaginary_wavenumber_cm⁻¹": 27, "zero-point_change_eV": 0.03, "prefactor_THz": {"100 °C": 5.6, "250 °C": 7.2, "400 °C": 8.1}}, {"over_r²SCAN's_highest_eV": {"r²SCAN": -0.14, "HSE06": -0.27, "DD-PBE0": -0.28, "HISS": -0.37}, "imaginary_wavenumber_cm⁻¹": 122, "zero-point_change_eV": 0.04, "prefactor_THz": {"100 °C": 5.7, "250 °C": 7.7, "400 °C": 8.8}}, {"over_r²SCAN's_highest_eV": {"r²SCAN": -0.16, "HSE06": -0.36, "DD-PBE0": -0.4, "HISS": -0.63}, "imaginary_wavenumber_cm⁻¹": 38, "zero-point_change_eV": 0.1, "prefactor_THz": {"100 °C": 1.7, "250 °C": 3.2, "400 °C": 4.1}}], "rates": {"100 °C": {"prefactor_THz": 160.0, "log10_of_the_rate_per_second": {"r²SCAN": 8.5, "HSE06": 9.2, "DD-PBE0": 9.2, "HISS": 10.0, "HSE06, relaxed": 9.2}, "range_in_decades": 1.5}, "250 °C": {"prefactor_THz": 170.0, "log10_of_the_rate_per_second": {"r²SCAN": 9.8, "HSE06": 10.5, "DD-PBE0": 10.6, "HISS": 11.2, "HSE06, relaxed": 10.5}, "range_in_decades": 1.5}, "400 °C": {"prefactor_THz": 180.0, "log10_of_the_rate_per_second": {"r²SCAN": 10.4, "HSE06": 11.2, "DD-PBE0": 11.2, "HISS": 11.9, "HSE06, relaxed": 11.2}, "range_in_decades": 1.5}}, "notes": ["Its rates count the other saddles given too, while the barrier and the prefactor beside them are those of r²SCAN's highest alone. A height over it is from single points at both saddles, as the search left them, with spin tested only at a narrow gap. Relaxed HSE06 takes HSE06's."]}, {"hop": "the vacancy moves", "saddles_on_the_way": 1, "at_the_highest": "a rearrangement on the way", "film's_change": {"furthest_move": "O by 2.06 Å", "move_over_0.5_Å": "2 O, 1 In and 1 Ga", "bonds_broken": "2 In–O, 1 Ga–O and 2 Zn–O", "bonds_made": "1 In–O, 1 Ga–O and 2 Zn–O"}, "saddle": {"its_unstable_mode_moves_most": "O", "moving_O's_metals": "Zn at 1.92 Å (4 O), Zn at 2.05 Å (4 O), Zn at 2.12 Å (4 O), In at 2.58 Å (5 O)", "atoms_within_3.5_Å_of_the_moving_O_xyz": "O 0.00 0.00 0.00; Zn 1.78 0.70 -0.16; Zn -0.95 -1.56 0.93; Zn -1.81 0.95 -0.54; O -2.24 -0.09 1.08; Zn -0.67 1.20 2.09; In 0.30 -0.24 -2.55; O -1.63 0.28 -2.37; O 2.26 -0.14 -1.88; O 2.84 0.16 1.37; O 2.06 2.62 -0.39; O 0.12 -2.33 2.50; In 2.03 -1.45 2.43", "imaginary_wavenumber_cm⁻¹": 142}, "end": {"metals_about_the_emptied_site": "Zn4"}, "end_over_the_start_eV": {"r²SCAN": 0.21, "HSE06": 0.15, "DD-PBE0": 0.14, "HISS": 0.04, "HSE06, relaxed": 0.15}, "barrier_eV": {"r²SCAN": 0.76, "HSE06": 0.79, "DD-PBE0": 0.8, "HISS": 0.83, "HSE06, relaxed": 0.79}, "barrier's_range_across_methods": {"eV": 0.07, "percent_of_their_mean": 9}, "zero-point_change_eV": -0.02, "rates": {"100 °C": {"prefactor_THz": 9.7, "log10_of_the_rate_per_second": {"r²SCAN": 2.7, "HSE06": 2.4, "DD-PBE0": 2.2, "HISS": 1.8, "HSE06, relaxed": 2.3}, "range_in_decades": 0.9}, "250 °C": {"prefactor_THz": 9.7, "log10_of_the_rate_per_second": {"r²SCAN": 5.6, "HSE06": 5.4, "DD-PBE0": 5.3, "HISS": 5.0, "HSE06, relaxed": 5.4}, "range_in_decades": 0.7}, "400 °C": {"prefactor_THz": 9.7, "log10_of_the_rate_per_second": {"r²SCAN": 7.3, "HSE06": 7.1, "DD-PBE0": 7.0, "HISS": 6.8, "HSE06, relaxed": 7.1}, "range_in_decades": 0.5}}}, {"hop": "the vacancy moves", "saddles_on_the_way": 4, "at_the_highest": "a rearrangement on the way", "film's_change": {"furthest_move": "O by 3.41 Å", "move_over_0.5_Å": "4 O, 1 In, 5 Zn and 1 Ga", "bonds_broken": "4 In–O, 1 Ga–O and 4 Zn–O", "bonds_made": "1 In–O, 1 Ga–O and 6 Zn–O"}, "saddle": {"its_unstable_mode_moves_most": "O", "moving_O's_metals": "Zn at 1.84 Å (4 O), Zn at 2.06 Å (4 O), In at 2.06 Å (5 O)", "atoms_within_3.5_Å_of_the_moving_O_xyz": "O 0.00 0.00 0.00; Zn 0.56 1.50 -0.91; Zn -0.92 -0.76 1.68; In -0.46 -1.40 -1.44; O -0.86 -2.44 0.60; O -1.47 2.31 -0.93; Zn -2.43 1.49 0.51; In 2.73 -1.13 0.05; O 1.39 -2.32 -1.20; O 0.22 -0.29 3.11; O 2.73 0.48 1.46; O 1.91 0.74 -2.46; O -2.63 0.19 2.00; Ga 1.55 0.95 2.81", "imaginary_wavenumber_cm⁻¹": 59}, "end": {"metals_about_the_emptied_site": "InZn2"}, "end_over_the_start_eV": {"r²SCAN": 0.15, "HSE06": 0.04, "DD-PBE0": 0.01, "HISS": -0.16}, "barrier_eV": {"r²SCAN": 0.79, "HSE06": 0.74, "DD-PBE0": 0.72, "HISS": 0.6, "HSE06, relaxed": 0.74}, "barrier's_range_across_methods": {"eV": 0.19, "percent_of_their_mean": 26}, "zero-point_change_eV": 0.04, "other_saddles_that_slow_it": [{"over_r²SCAN's_highest_eV": {"r²SCAN": -0.02, "HSE06": -0.09, "DD-PBE0": -0.08, "HISS": -0.13}, "imaginary_wavenumber_cm⁻¹": 45, "zero-point_change_eV": 0.05, "prefactor_THz": {"100 °C": 2.7, "250 °C": 3.8, "400 °C": 4.4}}, {"over_r²SCAN's_highest_eV": {"r²SCAN": -0.05, "HSE06": -0.04, "DD-PBE0": -0.03, "HISS": 0.0}, "imaginary_wavenumber_cm⁻¹": 59, "zero-point_change_eV": 0.03, "prefactor_THz": {"100 °C": 4.8, "250 °C": 6.0, "400 °C": 6.5}}, {"over_r²SCAN's_highest_eV": {"r²SCAN": -0.09, "HSE06": -0.09, "DD-PBE0": -0.09, "HISS": -0.02}, "imaginary_wavenumber_cm⁻¹": 50, "zero-point_change_eV": 0.01, "prefactor_THz": {"100 °C": 1.9, "250 °C": 2.1, "400 °C": 2.2}}], "rates": {"100 °C": {"prefactor_THz": 5.6, "log10_of_the_rate_per_second": {"r²SCAN": 1.7, "HSE06": 2.5, "DD-PBE0": 2.7, "HISS": 4.0, "HSE06, relaxed": 2.6}, "range_in_decades": 2.3}, "250 °C": {"prefactor_THz": 7.8, "log10_of_the_rate_per_second": {"r²SCAN": 4.8, "HSE06": 5.4, "DD-PBE0": 5.5, "HISS": 6.4, "HSE06, relaxed": 5.4}, "range_in_decades": 1.6}, "400 °C": {"prefactor_THz": 8.9, "log10_of_the_rate_per_second": {"r²SCAN": 6.5, "HSE06": 6.9, "DD-PBE0": 7.0, "HISS": 7.7, "HSE06, relaxed": 7.0}, "range_in_decades": 1.2}}, "notes": ["At the end, relaxing in HSE06 led to another structure, with a move of 0.6 Å, so that has no value.", "Its rates count the other saddles given too, while the barrier and the prefactor beside them are those of r²SCAN's highest alone. A height over it is from single points at both saddles, as the search left them, with spin tested only at a narrow gap. Relaxed HSE06 takes HSE06's."]}]}, {"charge": "0", "start": {"vacant_O_site_in_the_perfect_film": {"its_metals_(and_how_many_O_each_has)": "Zn at 1.92 Å (4 O), Zn at 1.92 Å (4 O), In at 2.07 Å (4 O)", "Bader_charge_e": -1.28, "electron's_potential_energy_over_the_mean_at_O_eV": 0.07}, "trapped_electrons": {"of_the_highest_filled_level": "Zn with 3 O has 12% (and gains 0.39 e), In with 3 O has 12% (and gains 0.52 e), Zn with 3 O has 10% (and gains 0.32 e)", "closest_of_those_metals": "Zn–Zn at 2.53 Å, against 3.00 in the perfect film"}}, "search": "12 relaxations at neighbouring places, 32 NEBs and 34 saddles", "ionising": "It can give electrons to the conduction band. That way is lower than any hop that was found at this charge, so in r²SCAN it would probably ionise first.", "hops": [{"hop": "the vacancy moves", "saddles_on_the_way": 3, "film's_change": {"furthest_move": "O by 3.05 Å", "move_over_0.5_Å": "2 O, 1 Ga, 3 Zn and 2 In", "bonds_broken": "3 In–O, 1 Ga–O and 4 Zn–O", "bonds_made": "2 In–O, 1 Ga–O and 4 Zn–O"}, "saddle": {"its_unstable_mode_moves_most": "O", "moving_O's_metals": "Zn at 1.88 Å (3 O), Zn at 1.96 Å (4 O), In at 2.10 Å (5 O)", "atoms_within_3.5_Å_of_the_moving_O_xyz": "O 0.00 0.00 0.00; Zn -1.87 0.02 -0.08; Zn 0.60 -1.72 -0.72; In 1.37 0.38 1.55; In -0.10 0.64 -2.63; O 2.35 -1.41 0.30; Zn 1.06 2.72 -0.79; O 2.31 1.95 0.54; O -2.62 -1.72 0.24; O 1.76 -1.53 -2.29; O -2.95 1.51 -0.14; O 1.84 1.67 -2.31", "imaginary_wavenumber_cm⁻¹": 133}, "end": {"trapped_electrons": {"of_the_highest_filled_level": "In with 3 O has 20% (and gains 0.79 e), Zn with 3 O has 9% (and gains 0.20 e), Zn with 3 O has 8% (and gains 0.21 e)", "closest_of_those_metals": "In–Zn at 2.77 Å, against 3.29 in the perfect film"}, "metals_about_the_emptied_site": "In2Zn2"}, "end_over_the_start_eV": {"r²SCAN": 0.36, "HSE06": 0.27, "DD-PBE0": 0.28, "HISS": 0.32, "HSE06, relaxed": 0.27}, "barrier_eV": {"r²SCAN": 1.35, "HSE06": 1.58, "DD-PBE0": 1.72, "HISS": 2.08, "HSE06, relaxed": 1.59}, "barrier's_range_across_methods": {"eV": 0.74, "percent_of_their_mean": 44}, "zero-point_change_eV": -0.08, "rates": {"100 °C": {"prefactor_THz": 1600.0, "log10_of_the_rate_per_second": {"DD-PBE0": -8.0}}, "250 °C": {"prefactor_THz": 1300.0, "log10_of_the_rate_per_second": {"DD-PBE0": -1.4}}, "400 °C": {"prefactor_THz": 1200.0, "log10_of_the_rate_per_second": {"DD-PBE0": 2.2}}}, "notes": ["At the saddle, in r²SCAN, HSE06, HISS and relaxed HSE06, the highest filled level lies over the conduction edge or within 0.3 eV of it, so in a larger cell the band may take its electrons.", "At the saddle, the program warns of gap_may_close in HSE06 and relaxed HSE06.", "Its prefactor is unusually large, as the modes are much softer at the saddle. The harmonic rate may be too high, or another of its saddles may limit it."]}]}], "note_on_the_runs": "A run of rough relaxations has up to four, with the time of all and the steps of the longest.", "run_times": ["rough r²SCAN relaxations of a search, in our DFT code, 6 runs (155 atoms): 200 to 491 s each on 8 vCPUs (AMD EPYC).", "rough r²SCAN bands, with their saddles and descents, in our DFT code, 60 runs (155 atoms): 115 to 1,852 s each on 8 vCPUs (AMD EPYC, Intel Xeon).", "r²SCAN saddle search and single point, in our DFT code, 4 runs (155 atoms): 257 to 368 s each on 8 vCPUs (AMD EPYC, Intel Xeon).", "single points in HSE06, DD-PBE0, HISS, with the search for lower states, in our DFT code, 8 runs (155 atoms): 34 to 91 s each on one H200.", "HSE06 saddle search and single point, in our DFT code, 4 runs (155 atoms): 25 to 35 s each on one H200.", "r²SCAN relaxation and single point, in our DFT code, 5 runs (155 atoms): 168 to 487 s each on 8 vCPUs (AMD EPYC).", "HSE06 relaxation and single point, in our DFT code, 4 runs (155 atoms): 20 to 30 s each on one H200.", "the whole cell's rough r²SCAN force constants, by finite differences, in our DFT code, 6 runs (155 atoms): 146 to 167 s each on one H200.", "the whole cell's rough r²SCAN force constants, by finite differences, in our DFT code, 6 runs (155 atoms): 162 to 264 s each on one H100.", "single points in r²SCAN, HSE06, DD-PBE0, HISS, with the search for lower states, in our DFT code, 8 runs (155 atoms): 40 to 66 s each on one H100."]}